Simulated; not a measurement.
{"formula": "InMo2O7F", "space_group": "P2/c", "property": "Bader charges", "method": {"name": "r²SCAN, with Bader's analysis of the density", "program": "our DFT code", "known_error": "In our tests on over 100 crystals, our DFT code's and VASP's mean charges of an element differed by 0.01 e in the median, and by about 0.3 e at most, in perchlorates, where our DFT code's match a calculation with all the electrons."}, "notes": ["Sites are numbered by element in the order of the structure's list, and are given only where an element's atoms differ by 0.05 e or more.", "A Bader charge is not an oxidation state: in a salt it's usually smaller, and in an alloy it also counts how the atoms share the space.", "Our own script averages the atoms' charges, and gives any maximum of the density on a bond between two like atoms of a non-metal or metalloid to those atoms.", "The remaining notes are on the crystal's structure and ground state.", "The gap in r²SCAN is typically 20 to 30% too narrow, by our tests."], "structure": {"cell": {"a": 4.138, "b": 6.387, "c": 11.281, "beta": 90.42}, "sites": [["In", "2e", 0, 0.2086, 0.25], ["Mo", "4g", 0.0946, 0.3226, 0.5934], ["O", "2e", 0, 0.5592, 0.25], ["O", "4g", 0.0018, 0.3489, 0.0675], ["O", "4g", 0.0142, 0.0637, 0.6311], ["O", "4g", 0.4934, 0.3356, 0.9038], ["F", "2f", 0.5, 0.2079, 0.25]], "relaxed_in": "r²SCAN", "starting_structure": "a guess, made by putting other elements into another crystal's structure, and relaxing or resizing it with learned potentials"}, "values": {"mean_charges_e": {"In": 2.18, "Mo": 2.82, "O": -1.01, "F": -0.76}, "charges_of_unlike_sites_e": {"O1": -1.13, "O2": -1.11, "O3": -0.96, "O4": -0.9}, "mean_basin_volumes_Å3": {"In": 10.9, "Mo": 9.3, "O": 14.4, "F": 16.0}}, "ground_state": {"method": "r²SCAN", "program": "our DFT code", "energy_above_hull_meV_per_atom": 0, "magnetic_order": "none"}, "run_times": {"this_property": ["Our DFT code, r²SCAN single point with Bader charges (22 atoms, 120 k-points): 12 s on 16 vCPUs (AMD EPYC)."]}}